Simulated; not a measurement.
{"subject": "A substitution in water: the Si–O bond of Si(CH₃)₃–OH, attacked in water by OH⁻, with 3 further water molecules", "context": "The cluster is a free molecule that stands for one site of a low-k organosilicate, with no lattice to hold it. The etchant is met in TMAH, KOH and ammonia baths. Clusters and etchants are crossed systematically, so this needn't be a workable etch, and one step's rate isn't a film's etch rate.", "cluster_smiles": "C[Si:1](C)(C)[OH:2]", "etchant_smiles": "[OH-:3]", "numbered_atoms": "1 is the centre, 2 leaves it, and 3 or an atom like it attacks. Protons on N, O, S and halogens are free to move, so the names are of the starting forms.", "total_charge": -1, "method": {"search": "A learned potential (OrbMol-v2), with a correction for the solvent that we fitted to DFT, searched at random for the complexes, intermediates and saddles, with protons passing directly or by way of the other molecules. It kept only paths on which the named etchant breaks the named bond, though a water may bind the centre too, and which leave the cluster's other bonds whole. So an attack by another of the molecules, on another bond or on a capping group may be faster. Most of that search ran on a quicker network that we taught to copy the potential, which then refined the lowest. All structures are closed shells, so no path by way of radicals, or of the solid's own electrons and holes, was searched.", "structures_and_vibrations": "B3LYP-D4 in PySCF, in a C-PCM continuum of water with SMD's radii (but at least 2 Å for metals), then converged the lowest candidates, followed each saddle downhill to both its ends by relaxations in short steps, and gave the vibrations, by differences of its forces. Its basis is def2-SVP on H to F, and def2-TZVP on heavier atoms without the main groups' f functions, with diffuse functions on N, chalcogens and halogens. Every structure, vibration and energy here is from DFT or beyond. ", "energies": "Final energies are single points by PySCF, in the def2-TZVPD basis with density fitting, in SMD's continuum of water at 25 °C, with SMD18's radii for Br and I and at least 2 Å for each metal. Elements past Kr have def2's scalar-relativistic core potentials, and there is no other relativity, no spin–orbit coupling and no counterpoise correction. The second continuum is C-PCM, with 1.2 times the van der Waals radii (1.32 Å for H, and at least 2.4 Å for metals) and no surface tensions. The values in a vacuum are on the same structures. There most ions with two or more negative charges don't bind their last electrons, which only the basis holds in. CCSD(T) is a composite estimate of its basis limit in a vacuum, with ωB97M-V's solvation energy added: Hartree–Fock in quadruple zeta, MP2's correlation extrapolated from triple and quadruple zeta (both by PySCF), and Psi4's DLPNO-CCSD(T) less its local MP2 in triple zeta, with its normal cut-offs, but for a tight one on pairs and looser ones on triples. The bases are jun-cc-pV(n+d)Z for H, B to F and Al to Cl, cc-pwCVnZ for the d block, and aug-cc-pwCVnZ less its highest diffuse shell for the heavier p block, with core potentials from Cu on. The d block's outer cores and the heavier p block's d shells are correlated, and other cores are frozen. On 14 small reactions of ours, the local approximation was 0.014 eV (0.6% of their mean size) from canonical CCSD(T) on average, and at most 0.04 eV (3%), and bound every complex a little too weakly.", "charges_and_bond_orders": "Charges, Wiberg's bond orders (both in intrinsic atomic orbitals) and frontier levels are ωB97M-V's in SMD. Atoms are numbered by their lines in that point's own structure, and angles are in degrees.", "free_energies": "A free energy adds to each method's energy the zero-point and thermal terms of a rigid rotor and harmonic oscillator, with Grimme's free-rotor entropy for soft modes, at 1 mol/L. Each state is the lowest arrangement that was found for it, with no symmetry number or entropy of conformers, so values are for one bond. Changes of conformer and of hydrogen bonds, the moves of protons away from an intermediate's centre or within the reactants' and products' complexes, and a metal's uptake of water are all taken to be fast.", "barriers_and_rates": "The barrier is the largest rise in free energy along the path, from the separate reactants, their complex, or any intermediate that is reached before that rise's top. B3LYP-D4, with estimated thermal terms, judges which minima off the path are so reached. But where such a minimum seemed deep enough to raise the barrier, and its way in lay within about 30 kJ/mol of that top, ωB97M-V at 25 °C settles it for all methods. Every method's barrier is along the path that is lowest by ωB97M-V, which needn't be its own lowest. Rates are Eyring's, with no tunnelling or recrossing. The continuum is that of pure water at 25 °C at every temperature, which is a rough stand-in for a hot or concentrated bath, and its own entropy is counted in the energy. Bringing molecules together costs a gas's entropy here, so a barrier from the separate reactants probably grows too fast with temperature, by roughly 15 kJ/mol in 100 K, and these rates give no reliable activation energy."}, "known_errors": "These calculations missed their check against measurements, in every method. On 31 measured rates of molecules in water, ωB97M-V's barriers are 13 kJ/mol (17%) off on average, which is over a hundredfold in rate. It orders 49 of 53 clearly different pairs of molecules' rates rightly, but its differences are about as far off as the measured ones are large. Against 19 etch rates of Si, Ge and their compounds, each taken as one site's barrier, it's 27 kJ/mol (30%) off, and orders only 16 of 21 clear pairs rightly, so it doesn't predict selectivities. Its 22 activation energies are 30 kJ/mol (51%) too low on average. No molecule tested an oxidation, fluoride's attack on Si, or any bond of Si or Ge but Si–O, and nothing tested HfO₂, ZrO₂, a low-k film or any III–V compound but AlN. For Si–O bonds, ωB97M-V's barriers are 13 kJ/mol (19%) too high on average for four methylsiloxanes with H₃O⁺ and OH⁻, but 30 (30%) too low against six etch rates of silica. Water's own path also runs in such a bath, so a barrier above water's doesn't mean that this etchant slows the step. In our own tests, three new searches in place of the one, with an earlier and less thorough way of following them up, moved 102 barriers by 4 kJ/mol (6%) on average, 13 of them by over 10, and by at most 26. Converging and vibrating the structures again in a triple-zeta basis on every atom moved 21 smaller cases' barriers by 1.2 kJ/mol (1.4%) on average, and by at most 4. The forces leave out the grid's response. Adding it, on a finer grid, moved 34 structures' free energies by 0.3 kJ/mol on average (0.4% of a typical barrier), and by at most 3.", "separate_reactants": {"about": "The zero of every level is the cluster alone at 1 mol/L, and the etchant together with its waters at 1 mol/L, each in the continuum.", "cluster": {"centre": "Si2", "centre's_charge": 1.61, "centre's_neighbours": [{"atoms": "Si2–O5", "group": "OH, which leaves", "length_ang": 1.684, "bond_order": 0.73, "charge": -0.92, "hydrogen_bonds_accepted": 0}, {"atoms": "Si2–C1", "group": "CH₃", "length_ang": 1.867, "bond_order": 0.82, "charge": -0.92, "angle_from_the_leaving_atom": 109}, {"atoms": "Si2–C3", "group": "CH₃", "length_ang": 1.862, "bond_order": 0.84, "charge": -0.91, "angle_from_the_leaving_atom": 104}, {"atoms": "Si2–C4", "group": "CH₃", "length_ang": 1.867, "bond_order": 0.82, "charge": -0.92, "angle_from_the_leaving_atom": 109}], "highest_filled_eV": -10.185, "lowest_empty_eV": 0.965}, "etchant_with_its_waters": {"molecules": "OH⁻ + 3 H₂O", "highest_filled_eV": -9.85}}, "mechanism": "associative: the centre takes a new group, and the bond breaks afterwards", "lowest_path_found": [{"point": "the reactants' complex", "molecules": "SiC₃H₉O⁻ + 4 H₂O", "free_energy_at_25_C_kJ_per_mol": {"ωB97M-V": 7.4, "PBE0-D3(BJ)": 5.4, "r²SCAN-D4": 1.7, "LC-ωPBE-D3(BJ)": 10.8, "CCSD(T)": 3.8, "ωB97M-V in C-PCM": 6.2}, "energy_without_thermal_terms_by_ωB97M-V_kJ_per_mol": -55.4, "centre": "Si2", "centre's_charge": 1.57, "centre's_neighbours": [{"atoms": "Si2–O5", "group": "O, which leaves", "length_ang": 1.632, "bond_order": 0.88, "charge": -1.01, "hydrogen_bonds_accepted": 3}, {"atoms": "Si2–C1", "group": "CH₃", "length_ang": 1.882, "bond_order": 0.79, "charge": -0.92, "angle_from_the_leaving_atom": 111}, {"atoms": "Si2–C3", "group": "CH₃", "length_ang": 1.881, "bond_order": 0.79, "charge": -0.92, "angle_from_the_leaving_atom": 111}, {"atoms": "Si2–C4", "group": "CH₃", "length_ang": 1.882, "bond_order": 0.79, "charge": -0.92, "angle_from_the_leaving_atom": 110}]}, {"point": "saddle 1", "what": "Between the two ends of its descents, Si2–O9 forms.", "unstable_mode_per_cm": "116i", "that_mode_mostly_changes": ["Si2–O9"], "free_energy_at_25_C_kJ_per_mol": {"ωB97M-V": 73.0, "PBE0-D3(BJ)": 80.2, "r²SCAN-D4": 73.4, "LC-ωPBE-D3(BJ)": 82.6, "CCSD(T)": 76.2, "ωB97M-V in C-PCM": 71.7}, "energy_without_thermal_terms_by_ωB97M-V_kJ_per_mol": 8.5, "centre": "Si2", "centre's_charge": 1.55, "centre's_neighbours": [{"atoms": "Si2–O5", "group": "OH, which leaves", "length_ang": 1.762, "bond_order": 0.6, "charge": -0.96, "hydrogen_bonds_accepted": 0}, {"atoms": "Si2–C1", "group": "CH₃", "length_ang": 1.887, "bond_order": 0.81, "charge": -0.89, "angle_from_the_leaving_atom": 100}, {"atoms": "Si2–C3", "group": "CH₃", "length_ang": 1.888, "bond_order": 0.81, "charge": -0.89, "angle_from_the_leaving_atom": 100}, {"atoms": "Si2–C4", "group": "CH₃", "length_ang": 1.883, "bond_order": 0.83, "charge": -0.88, "angle_from_the_leaving_atom": 95}, {"atoms": "Si2–O9", "group": "OH", "length_ang": 2.339, "bond_order": 0.21, "charge": -0.88, "hydrogen_bonds_accepted": 2, "angle_from_the_leaving_atom": 175}], "other_imaginary_modes_counted_as_real_per_cm": ["6i"]}, {"point": "intermediate 1", "what": "an adduct", "molecules": "SiC₃H₁₁O₂⁻ + 3 H₂O", "free_energy_at_25_C_kJ_per_mol": {"ωB97M-V": 60.9, "PBE0-D3(BJ)": 69.6, "r²SCAN-D4": 65.1, "LC-ωPBE-D3(BJ)": 68.0, "CCSD(T)": 61.2, "ωB97M-V in C-PCM": 63.9}, "energy_without_thermal_terms_by_ωB97M-V_kJ_per_mol": -0.8, "centre": "Si2", "centre's_charge": 1.52, "centre's_neighbours": [{"atoms": "Si2–O5", "group": "OH, which leaves", "length_ang": 1.951, "bond_order": 0.4, "charge": -0.86, "hydrogen_bonds_accepted": 2}, {"atoms": "Si2–C1", "group": "CH₃", "length_ang": 1.899, "bond_order": 0.81, "charge": -0.88, "angle_from_the_leaving_atom": 89}, {"atoms": "Si2–C3", "group": "CH₃", "length_ang": 1.896, "bond_order": 0.81, "charge": -0.88, "angle_from_the_leaving_atom": 87}, {"atoms": "Si2–C4", "group": "CH₃", "length_ang": 1.897, "bond_order": 0.8, "charge": -0.89, "angle_from_the_leaving_atom": 91}, {"atoms": "Si2–O6", "group": "OH", "length_ang": 1.87, "bond_order": 0.47, "charge": -0.92, "hydrogen_bonds_accepted": 1, "angle_from_the_leaving_atom": 174}]}, {"point": "saddle 2", "what": "Between the two ends of its descents, Si2–O5 breaks.", "unstable_mode_per_cm": "113i", "that_mode_mostly_changes": ["Si2–O5"], "free_energy_at_25_C_kJ_per_mol": {"ωB97M-V": 75.2, "PBE0-D3(BJ)": 82.4, "r²SCAN-D4": 75.8, "LC-ωPBE-D3(BJ)": 84.6, "CCSD(T)": 79.0, "ωB97M-V in C-PCM": 74.8}, "energy_without_thermal_terms_by_ωB97M-V_kJ_per_mol": 6.3, "centre": "Si2", "centre's_charge": 1.55, "centre's_neighbours": [{"atoms": "Si2–O5", "group": "OH, which leaves", "length_ang": 2.319, "bond_order": 0.21, "charge": -0.88, "hydrogen_bonds_accepted": 2}, {"atoms": "Si2–C1", "group": "CH₃", "length_ang": 1.885, "bond_order": 0.82, "charge": -0.89, "angle_from_the_leaving_atom": 83}, {"atoms": "Si2–C3", "group": "CH₃", "length_ang": 1.885, "bond_order": 0.83, "charge": -0.88, "angle_from_the_leaving_atom": 82}, {"atoms": "Si2–C4", "group": "CH₃", "length_ang": 1.887, "bond_order": 0.81, "charge": -0.89, "angle_from_the_leaving_atom": 83}, {"atoms": "Si2–O6", "group": "OH", "length_ang": 1.766, "bond_order": 0.6, "charge": -0.97, "hydrogen_bonds_accepted": 0, "angle_from_the_leaving_atom": 176}]}, {"point": "the products' complex", "molecules": "SiC₃H₉O⁻ + 4 H₂O", "free_energy_at_25_C_kJ_per_mol": {"ωB97M-V": 8.0, "PBE0-D3(BJ)": 6.2, "r²SCAN-D4": 2.3, "LC-ωPBE-D3(BJ)": 11.7, "CCSD(T)": 4.6, "ωB97M-V in C-PCM": 6.3}, "energy_without_thermal_terms_by_ωB97M-V_kJ_per_mol": -54.6, "centre": "Si2", "centre's_charge": 1.57, "centre's_neighbours": [{"atoms": "Si2–O5", "group": "OH₂, which leaves", "length_ang": 5.115, "bond_order": 0, "charge": -0.89, "hydrogen_bonds_accepted": 0}, {"atoms": "Si2–C1", "group": "CH₃", "length_ang": 1.882, "bond_order": 0.79, "charge": -0.92}, {"atoms": "Si2–C3", "group": "CH₃", "length_ang": 1.881, "bond_order": 0.79, "charge": -0.92}, {"atoms": "Si2–C4", "group": "CH₃", "length_ang": 1.881, "bond_order": 0.79, "charge": -0.92}, {"atoms": "Si2–O6", "group": "O", "length_ang": 1.632, "bond_order": 0.88, "charge": -1.01, "hydrogen_bonds_accepted": 3}]}], "barrier": {"at_25_C_kJ_per_mol": {"ωB97M-V": 75.2, "PBE0-D3(BJ)": 82.4, "r²SCAN-D4": 75.8, "LC-ωPBE-D3(BJ)": 84.6, "CCSD(T)": 79.0, "ωB97M-V in C-PCM": 74.8}, "range_over_the_methods_kJ_per_mol": 9.8, "that_range_as_percent_of_ωB97M-V's_barrier": 13, "by_ωB97M-V_it_runs": "from the separate reactants to saddle 2", "its_parts_by_ωB97M-V_kJ_per_mol": {"energy_in_a_vacuum": -47.7, "the_continuum": 54.0, "zero_point_energy": 13.1, "thermal_enthalpy": -3.3, "minus_T_times_entropy": 59.0}, "the_same_rise_by_the_structures'_B3LYP-D4_kJ_per_mol": 88.8}, "rates": [{"celsius": 25, "barrier_by_ωB97M-V_kJ_per_mol": 75.2, "log10_of_the_rate_per_second_with_1_mol_per_L_of_etchant": {"ωB97M-V": -0.4, "PBE0-D3(BJ)": -1.6, "r²SCAN-D4": -0.5, "LC-ωPBE-D3(BJ)": -2.0, "CCSD(T)": -1.0, "ωB97M-V in C-PCM": -0.3}, "log10_of_the_dilute_rate_constant_from_the_separate_reactants_by_ωB97M-V_L_per_mol_s": -0.4}, {"celsius": 80, "barrier_by_ωB97M-V_kJ_per_mol": 86.2, "log10_of_the_rate_per_second_with_1_mol_per_L_of_etchant": {"ωB97M-V": 0.1, "PBE0-D3(BJ)": -0.9, "r²SCAN-D4": 0.0, "LC-ωPBE-D3(BJ)": -1.3, "CCSD(T)": -0.4, "ωB97M-V in C-PCM": 0.2}}], "starts_in_the_search": 10618, "series": ["Si–OH, with OH or CH₃ on the centre, in which what changes is the number of CH₃ groups on the centre", "Si(CH₃)₃–OH with each etchant"], "structures_ang": {"the separate cluster": ["C 0.911 1.222 0.912", "Si -0.200 0.143 -0.131", "C 0.673 -0.459 -1.662", "C -0.860 -1.277 0.886", "O -1.486 1.062 -0.714", "H 0.367 1.624 1.784", "H 1.302 2.073 0.330", "H 1.771 0.643 1.290", "H 1.034 0.386 -2.272", "H 1.545 -1.077 -1.388", "H 0.004 -1.074 -2.286", "H -1.527 -1.919 0.288", "H -0.032 -1.901 1.262", "H -1.428 -0.909 1.757", "H -2.073 1.462 -0.056"], "the reactants' complex": ["C 2.432 -0.109 1.064", "Si 0.554 -0.034 0.970", "C -0.024 1.498 1.896", "C -0.145 -1.550 1.838", "O 0.059 0.010 -0.585", "O -1.360 2.010 -1.442", "O -3.225 0.149 -2.401", "O 1.867 -0.005 -2.485", "O -1.520 -1.865 -1.454", "H 2.889 0.773 0.584", "H 2.819 -1.008 0.555", "H 2.779 -0.140 2.111", "H 0.379 2.416 1.437", "H -1.125 1.575 1.889", "H 0.306 1.475 2.949", "H 0.182 -1.595 2.892", "H -1.248 -1.539 1.828", "H 0.187 -2.479 1.343", "H -0.888 -1.160 -1.080", "H -0.773 1.256 -1.092", "H -2.641 0.891 -2.124", "H -2.720 -0.642 -2.102", "H 2.728 -0.031 -2.044", "H 1.194 -0.003 -1.731", "H -1.867 -2.326 -0.676", "H -0.840 2.432 -2.140"], "saddle 1": ["C -2.168 -1.006 -0.339", "Si -0.380 -1.408 0.112", "C -0.028 -1.552 1.961", "C 1.004 -0.905 -1.061", "O -0.342 -3.112 -0.335", "O -0.821 2.260 -1.517", "O 2.093 1.748 1.071", "O 1.873 3.039 -1.417", "O -0.266 0.884 0.568", "H -2.213 -0.536 -1.336", "H -2.634 -0.308 0.373", "H -2.783 -1.921 -0.378", "H -0.176 -2.584 2.320", "H 1.017 -1.271 2.175", "H -0.672 -0.887 2.556", "H 1.868 -0.513 -0.502", "H 1.348 -1.759 -1.666", "H 0.676 -0.109 -1.746", "H -0.980 -3.650 0.155", "H -1.017 1.625 -2.221", "H 2.058 2.632 -0.539", "H 2.030 2.383 1.799", "H 0.927 2.811 -1.567", "H -0.645 1.683 -0.677", "H -0.900 1.061 1.277", "H 1.132 1.394 0.934"], "intermediate 1": ["C 1.428 -1.541 0.862", "Si 0.438 -0.205 -0.054", "C 0.153 1.528 0.662", "C -0.370 -0.723 -1.690", "O -1.155 -0.758 0.930", "O 1.964 0.482 -0.888", "O -0.890 -0.357 3.540", "O -3.352 0.411 0.007", "O 1.408 2.160 -2.868", "H 0.855 -2.477 0.971", "H 1.659 -1.190 1.883", "H 2.387 -1.782 0.374", "H 0.352 2.303 -0.095", "H 0.868 1.700 1.485", "H -0.859 1.685 1.061", "H -0.975 0.114 -2.083", "H -1.048 -1.583 -1.573", "H 0.377 -0.972 -2.462", "H -0.980 -0.509 2.551", "H 2.497 -0.222 -1.285", "H 0.063 -0.397 3.704", "H -1.306 -1.708 0.825", "H -2.515 -0.027 0.349", "H -3.140 0.653 -0.906", "H 0.531 1.896 -3.181", "H 1.609 1.519 -2.119"], "saddle 2": ["C -1.505 0.383 -0.557", "Si -0.895 -0.613 0.924", "C -0.273 0.273 2.468", "C -0.246 -2.344 0.545", "O 1.182 0.039 0.124", "O -2.469 -1.013 1.617", "O 1.442 2.003 -2.938", "O 1.690 -0.710 -2.270", "O 1.185 2.583 -0.202", "H -0.782 0.436 -1.381", "H -1.737 1.415 -0.243", "H -2.442 -0.053 -0.945", "H -0.110 1.343 2.262", "H 0.691 -0.140 2.804", "H -0.991 0.190 3.300", "H 0.637 -2.575 1.165", "H -1.006 -3.118 0.740", "H 0.068 -2.427 -0.507", "H 1.853 -0.252 0.757", "H -3.048 -1.487 1.004", "H 1.327 2.318 -2.011", "H 1.519 1.027 -2.828", "H 0.951 -1.271 -2.546", "H 1.486 -0.460 -1.288", "H 0.292 2.884 0.022", "H 1.180 1.569 -0.015"], "the products' complex": ["C 0.403 1.934 1.747", "Si 0.626 0.970 0.146", "C 2.435 0.472 0.005", "C 0.212 2.109 -1.292", "O -1.251 -3.240 -2.072", "O -0.338 -0.348 0.133", "O -1.790 -0.844 2.262", "O 0.695 -2.717 -0.123", "O -2.177 -0.621 -1.679", "H 1.043 2.833 1.766", "H 0.666 1.316 2.622", "H -0.643 2.263 1.870", "H 3.094 1.357 0.018", "H 2.625 -0.076 -0.934", "H 2.733 -0.183 0.841", "H 0.346 1.594 -2.259", "H 0.860 3.002 -1.294", "H -0.835 2.453 -1.239", "H -0.538 -3.184 -1.395", "H -1.673 -2.352 -2.010", "H -1.221 -0.628 1.456", "H -1.637 -0.108 2.872", "H 0.320 -1.780 0.011", "H 0.543 -3.173 0.718", "H -1.472 -0.473 -0.959", "H -3.026 -0.576 -1.214"]}, "run_times": ["search by a learned potential (OrbMol-v2) plus a model of solvation (26 atoms): 709 s on 32 vCPUs (Intel Xeon).", "convergence of saddles, with the descents to their ends, by B3LYP-D4 in C-PCM water, in PySCF, 2 runs (26 atoms): 410 to 591 s each on 8 vCPUs (AMD EPYC).", "relaxation of the lowest candidates by B3LYP-D4 in C-PCM water, in PySCF, 3 runs (26 atoms): 314 to 377 s each on 8 vCPUs (AMD EPYC).", "vibrations by B3LYP-D4 in C-PCM water, in PySCF, 5 runs (26 atoms): 515 to 706 s each on 16 vCPUs (AMD EPYC, Intel Xeon).", "search by a learned potential (OrbMol-v2) plus a model of solvation, 2 runs (11 to 15 atoms): 20 to 298 s each on 16 vCPUs (AMD EPYC, Intel Xeon).", "relaxation of the lowest candidates by B3LYP-D4 in C-PCM water, in PySCF, 3 runs (3 to 15 atoms): 17 to 108 s each on 4 vCPUs (AMD EPYC).", "vibrations by B3LYP-D4 in C-PCM water, in PySCF, 3 runs (3 to 15 atoms): 7 to 264 s each on 4 vCPUs (AMD EPYC).", "search by a learned potential (OrbMol-v2) plus a model of solvation (3 atoms): 10 s on 4 vCPUs (AMD EPYC).", "def2-TZVPD single points in PySCF, in four functionals in SMD water, and in ωB97M-V also in C-PCM and a vacuum, 8 runs (3 to 26 atoms): 18 to 789 s each on 4 vCPUs (AMD EPYC, Intel Xeon)."]}